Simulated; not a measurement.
{"series": "Clusters of 2 atoms on Si(100)-(2×1), with one H on each dimer atom", "what_changes": "the metal", "about": "These values are gathered from the members' own records, and the series may have further members that aren't given here. A pair of members is compared in the methods that have both. The methods disagree on it if two put it in opposite orders, each by more than any stated margin, and it's otherwise too close to tell if one is within that margin. Signs are counted likewise. A percentage is null where the mean size is within the margin. Agreement between methods doesn't show that they're right.", "quantities": [{"quantity": "heaped less flat, for the whole cluster (positive if flat is lower), in eV", "methods_and_checks": ["Slab DFT in our DFT code, on the lowest flat and heaped clusters that a search with learned potentials and DFT found. Each semilocal method relaxed those, and any hybrid's or VASP's values are single points. A positive binding is a gain. One that breaks or much stretches a bond of the slab counts as reacted, and is used only where no other was found, or where most clusters react. A cluster is heaped if an atom sits on top of others, or stands over 1.2 Å above one and clearly further from the slab, so an upright one counts. Any other is called flat, and can be tilted, puckered or even three-dimensional. Either may be a saddle. This method missed our own marks against measurements. In r²SCAN+rVV10, dimers' binding on metals had a median error of 47% (0.09 eV; always guessing the measured median gives 34%), too strong in 6 of 14, with the right sign in 10 of 11 changes over 0.1 eV. Lone atoms' binding, nearly all on metals, had a median error of 26% (0.53 eV; always guessing the measured median gives 15%), too strong in 21 of 26, with the right sign in 48 of 62 changes over 0.1 eV. Whether the flat cluster of six is the lower gave the observed wetting in 50 of 59 pairs, and wrongly said 'wets' in 9 and 'does not wet' in 0, while guessing that metals alone are wetted gets 50. No nitride, silica or passivated face was among these. The search can miss a form's lowest cluster, and the slab, its mesh or a sheet's cell can be too small. A search of twice the effort from another seed, on 25 random pairs whose surface mostly stays intact, ended over 0.1 eV lower for 8 of 129 structures and as much higher for 1 (by at most 1.2 eV, or 11% of that one's binding against free atoms). It found 6 forms that the first hadn't, and missed 3. With a denser mesh (and a metal one layer thicker) or a wider sheet, the binding per atom of 12 clusters of four against free atoms moved by at most 0.09 eV (2%). Heaped less flat moved by at most 0.11 eV (10% of its mean size), but for one case whose new search missed the lowest heap, by 2.0 eV."], "members": [{"member": "Ag", "r²SCAN+rVV10": 0.29, "PBEsol": 0.43, "rev-vdW-DF2": 0.18, "HSE06+D3(BJ)": 0.23}, {"member": "Bi", "note": "Its own record lists doubts.", "r²SCAN+rVV10": -0.02, "PBEsol": -0.05, "rev-vdW-DF2": 0.0, "HSE06+D3(BJ)": -0.03}, {"member": "Cu", "note": "Its heaped form reaches 2.1 Å deeper than the flat one, into the surface or a hollow of it, and so isn't a mound on top. Its own record lists doubts.", "r²SCAN+rVV10": 0.26, "PBEsol": 0.14, "rev-vdW-DF2": 0.33, "HSE06+D3(BJ)": 0.26}, {"member": "Mg", "note": "Its own record lists doubts.", "r²SCAN+rVV10": 0.17, "PBEsol": 0.35, "rev-vdW-DF2": 0.11, "HSE06+D3(BJ)": 0.17}, {"member": "Sb", "note": "A reacted structure lies 1.2 eV lower in r²SCAN+rVV10. Its own record lists doubts.", "r²SCAN+rVV10": -0.02, "PBEsol": -0.04, "rev-vdW-DF2": -0.01, "HSE06+D3(BJ)": -0.05}, {"member": "Sn", "note": "Its flat form's atoms differ in height by 1.5 Å, so that form isn't a level layer. A reacted structure lies 0.7 eV lower in r²SCAN+rVV10. Its own record lists doubts.", "r²SCAN+rVV10": 0.71, "PBEsol": 0.87, "rev-vdW-DF2": 0.7, "HSE06+D3(BJ)": 0.64}, {"member": "Zn", "note": "Its own record lists doubts.", "r²SCAN+rVV10": 0.13, "PBEsol": 0.25, "rev-vdW-DF2": 0.04, "HSE06+D3(BJ)": 0.09}], "agreement": {"margin": 0.05, "all methods": {"on_each_member's_sign": {"agree": 4, "disagree": 0, "too_close_to_tell": 3}, "on_each_pair's_order": {"agree": 14, "disagree": 3, "too_close_to_tell": 4}}, "PBEsol against r²SCAN+rVV10": {"on_each_member's_sign": {"agree": 5, "disagree": 0, "too_close_to_tell": 2}, "on_each_pair's_order": {"agree": 16, "disagree": 2, "too_close_to_tell": 3}, "mean_difference": 0.0614, "mean_absolute_difference_as_percent_of_the_mean_size": 48.1, "mean_absolute_difference_in_changes_between_members_as_percent_of_their_mean_size": 49.0}, "rev-vdW-DF2 against r²SCAN+rVV10": {"on_each_member's_sign": {"agree": 4, "disagree": 0, "too_close_to_tell": 3}, "on_each_pair's_order": {"agree": 16, "disagree": 0, "too_close_to_tell": 5}, "mean_difference": -0.0243, "mean_absolute_difference_as_percent_of_the_mean_size": 23.1, "mean_absolute_difference_in_changes_between_members_as_percent_of_their_mean_size": 28.2}, "HSE06+D3(BJ) against r²SCAN+rVV10": {"on_each_member's_sign": {"agree": 5, "disagree": 0, "too_close_to_tell": 2}, "on_each_pair's_order": {"agree": 18, "disagree": 0, "too_close_to_tell": 3}, "mean_difference": -0.03, "mean_absolute_difference_as_percent_of_the_mean_size": 13.1, "mean_absolute_difference_in_changes_between_members_as_percent_of_their_mean_size": 12.2}}}, {"quantity": "binding per atom, against lone adatoms, in eV", "methods_and_checks": ["Slab DFT in our DFT code, on the lowest flat and heaped clusters that a search with learned potentials and DFT found. Each semilocal method relaxed those, and any hybrid's or VASP's values are single points. A positive binding is a gain. One that breaks or much stretches a bond of the slab counts as reacted, and is used only where no other was found, or where most clusters react. A cluster is heaped if an atom sits on top of others, or stands over 1.2 Å above one and clearly further from the slab, so an upright one counts. Any other is called flat, and can be tilted, puckered or even three-dimensional. Either may be a saddle. This method missed our own marks against measurements. In r²SCAN+rVV10, dimers' binding on metals had a median error of 47% (0.09 eV; always guessing the measured median gives 34%), too strong in 6 of 14, with the right sign in 10 of 11 changes over 0.1 eV. Lone atoms' binding, nearly all on metals, had a median error of 26% (0.53 eV; always guessing the measured median gives 15%), too strong in 21 of 26, with the right sign in 48 of 62 changes over 0.1 eV. Whether the flat cluster of six is the lower gave the observed wetting in 50 of 59 pairs, and wrongly said 'wets' in 9 and 'does not wet' in 0, while guessing that metals alone are wetted gets 50. No nitride, silica or passivated face was among these. The search can miss a form's lowest cluster, and the slab, its mesh or a sheet's cell can be too small. A search of twice the effort from another seed, on 25 random pairs whose surface mostly stays intact, ended over 0.1 eV lower for 8 of 129 structures and as much higher for 1 (by at most 1.2 eV, or 11% of that one's binding against free atoms). It found 6 forms that the first hadn't, and missed 3. With a denser mesh (and a metal one layer thicker) or a wider sheet, the binding per atom of 12 clusters of four against free atoms moved by at most 0.09 eV (2%). Heaped less flat moved by at most 0.11 eV (10% of its mean size), but for one case whose new search missed the lowest heap, by 2.0 eV."], "members": [{"member": "Ag", "r²SCAN+rVV10": 0.4, "PBEsol": 0.25, "rev-vdW-DF2": 0.4, "HSE06+D3(BJ)": 0.4}, {"member": "Al", "note": "In rev-vdW-DF2 its lone adatom is another, from a wider search. In PBEsol a structure is from another search. The surface reacts, and a lower structure may well have been missed.", "r²SCAN+rVV10": 0.66, "PBEsol": 0.46, "rev-vdW-DF2": 0.65, "HSE06+D3(BJ)": 0.68}, {"member": "Au", "note": "The surface reacts, and a lower structure may well have been missed.", "r²SCAN+rVV10": 0.39, "PBEsol": 0.59, "rev-vdW-DF2": 0.36, "HSE06+D3(BJ)": 0.5}, {"member": "Bi", "note": "Its own record lists doubts.", "r²SCAN+rVV10": 1.01, "PBEsol": 1.23, "rev-vdW-DF2": 1.33, "HSE06+D3(BJ)": 0.99}, {"member": "Co", "note": "The cluster that the energies use lies wholly beneath the slab's top layer, so they say nothing of how the metal binds to this surface or wets it. The surface reacts, and a lower structure may well have been missed.", "r²SCAN+rVV10": 0.04, "PBEsol": -0.11, "rev-vdW-DF2": -0.02, "HSE06+D3(BJ)": 0.24}, {"member": "Cu", "note": "In r²SCAN+rVV10 the lone adatom has sunk into the surface, while 2 of the 2 atoms of the cluster that the energies use lie over 1.5 Å higher. So its bindings against lone adatoms include the cost of bringing those up, and don't say how atoms bind when they meet on top of the surface. Its heaped form reaches 2.1 Å deeper than the flat one, into the surface or a hollow of it, and so isn't a mound on top. Its own record lists doubts.", "r²SCAN+rVV10": 0.31, "PBEsol": 0.15, "rev-vdW-DF2": 0.41, "HSE06+D3(BJ)": 0.37}, {"member": "Fe", "note": "The cluster that the energies use lies wholly beneath the slab's top layer, so they say nothing of how the metal binds to this surface or wets it. The surface reacts, and a lower structure may well have been missed.", "r²SCAN+rVV10": 0.12, "PBEsol": 0.1, "rev-vdW-DF2": 0.11, "HSE06+D3(BJ)": 0.12}, {"member": "In", "note": "Its flat form's atoms differ in height by 1.7 Å, so that form isn't a level layer. A reacted structure lies 0.4 eV lower in r²SCAN+rVV10. Its own record lists doubts.", "r²SCAN+rVV10": 0.27, "PBEsol": 0.09, "rev-vdW-DF2": 0.23, "HSE06+D3(BJ)": 0.13}, {"member": "Ir", "note": "The cluster that the energies use lies wholly beneath the slab's top layer, so they say nothing of how the metal binds to this surface or wets it. The surface reacts, and a lower structure may well have been missed.", "r²SCAN+rVV10": 0.22, "PBEsol": 0.22, "rev-vdW-DF2": 0.27, "HSE06+D3(BJ)": 0.33}, {"member": "Mg", "note": "Its own record lists doubts.", "r²SCAN+rVV10": 0.17, "PBEsol": 0.17, "rev-vdW-DF2": 0.1, "HSE06+D3(BJ)": 0.12}, {"member": "Mn", "note": "In r²SCAN+rVV10 the lone adatom has sunk into the surface, while 2 of the 2 atoms of the cluster that the energies use lie over 1.5 Å higher. So its bindings against lone adatoms include the cost of bringing those up, and don't say how atoms bind when they meet on top of the surface. The cluster that the energies use lies wholly beneath the slab's top layer, so they say nothing of how the metal binds to this surface or wets it. The surface reacts, and a lower structure may well have been missed.", "r²SCAN+rVV10": 0.2, "PBEsol": 0.18, "rev-vdW-DF2": 0.27}, {"member": "Mo", "note": "The cluster that the energies use lies wholly beneath the slab's top layer, so they say nothing of how the metal binds to this surface or wets it. The surface reacts, and a lower structure may well have been missed.", "r²SCAN+rVV10": 0.11, "PBEsol": 0.17, "rev-vdW-DF2": 0.2, "HSE06+D3(BJ)": 0.01}, {"member": "Nb", "note": "The cluster that the energies use lies wholly beneath the slab's top layer, so they say nothing of how the metal binds to this surface or wets it. The surface reacts, and a lower structure may well have been missed.", "r²SCAN+rVV10": 0.62, "PBEsol": 0.53, "rev-vdW-DF2": 0.59, "HSE06+D3(BJ)": 0.57}, {"member": "Ni", "note": "The cluster that the energies use lies wholly beneath the slab's top layer, so they say nothing of how the metal binds to this surface or wets it. The surface reacts, and a lower structure may well have been missed.", "r²SCAN+rVV10": 0.02, "PBEsol": 0.02, "rev-vdW-DF2": 0.01, "HSE06+D3(BJ)": -0.03}, {"member": "Pd", "note": "The surface reacts, and a lower structure may well have been missed.", "r²SCAN+rVV10": -0.05, "PBEsol": -0.11, "rev-vdW-DF2": -0.01, "HSE06+D3(BJ)": -0.05}, {"member": "Pt", "note": "The cluster that the energies use lies wholly beneath the slab's top layer, so they say nothing of how the metal binds to this surface or wets it. The surface reacts, and a lower structure may well have been missed.", "r²SCAN+rVV10": 0.07, "PBEsol": 0.09, "HSE06+D3(BJ)": 0.11}, {"member": "Re", "note": "In r²SCAN+rVV10 the lone adatom has sunk into the surface, while 2 of the 2 atoms of the cluster that the energies use lie over 1.5 Å higher. So its bindings against lone adatoms include the cost of bringing those up, and don't say how atoms bind when they meet on top of the surface. The surface reacts, and a lower structure may well have been missed.", "r²SCAN+rVV10": 0.35, "PBEsol": 0.28, "rev-vdW-DF2": 0.59, "HSE06+D3(BJ)": 0.27}, {"member": "Rh", "note": "The cluster that the energies use lies wholly beneath the slab's top layer, so they say nothing of how the metal binds to this surface or wets it. In rev-vdW-DF2 its lone adatom is another, from a wider search. The surface reacts, and a lower structure may well have been missed.", "r²SCAN+rVV10": 0.33, "PBEsol": 0.23, "rev-vdW-DF2": 0.29, "HSE06+D3(BJ)": 0.29}, {"member": "Ru", "note": "The cluster that the energies use lies wholly beneath the slab's top layer, so they say nothing of how the metal binds to this surface or wets it. The surface reacts, and a lower structure may well have been missed.", "r²SCAN+rVV10": 0.24, "PBEsol": 0.44, "rev-vdW-DF2": 0.42, "HSE06+D3(BJ)": 0.16}, {"member": "Sb", "note": "A reacted structure lies 1.2 eV lower in r²SCAN+rVV10. Its own record lists doubts.", "r²SCAN+rVV10": 1.32, "PBEsol": 1.0, "rev-vdW-DF2": 1.31, "HSE06+D3(BJ)": 1.2}, {"member": "Sn", "note": "Its flat form's atoms differ in height by 1.5 Å, so that form isn't a level layer. A reacted structure lies 0.7 eV lower in r²SCAN+rVV10. Its own record lists doubts.", "r²SCAN+rVV10": 0.89, "PBEsol": 0.59, "rev-vdW-DF2": 0.82, "HSE06+D3(BJ)": 0.83}, {"member": "Ta", "note": "In r²SCAN+rVV10 the lone adatom has sunk into the surface, while 2 of the 2 atoms of the cluster that the energies use lie over 1.5 Å higher. So its bindings against lone adatoms include the cost of bringing those up, and don't say how atoms bind when they meet on top of the surface. The surface reacts, and a lower structure may well have been missed.", "r²SCAN+rVV10": 0.65, "PBEsol": 0.44, "rev-vdW-DF2": 0.78, "HSE06+D3(BJ)": 0.56}, {"member": "Ti", "note": "The surface reacts, and a lower structure may well have been missed.", "r²SCAN+rVV10": 0.4, "PBEsol": 0.32, "rev-vdW-DF2": 0.41, "HSE06+D3(BJ)": 0.36}, {"member": "W", "note": "In r²SCAN+rVV10 the lone adatom has sunk into the surface, while 2 of the 2 atoms of the cluster that the energies use lie over 1.5 Å higher. So its bindings against lone adatoms include the cost of bringing those up, and don't say how atoms bind when they meet on top of the surface. The surface reacts, and a lower structure may well have been missed.", "r²SCAN+rVV10": 0.37, "PBEsol": 0.26, "rev-vdW-DF2": 0.56, "HSE06+D3(BJ)": 0.25}, {"member": "Zn", "note": "Its own record lists doubts.", "r²SCAN+rVV10": 0.11, "PBEsol": 0.12, "rev-vdW-DF2": 0.04, "HSE06+D3(BJ)": -0.04}], "agreement": {"margin": 0.04, "all methods": {"on_each_member's_sign": {"agree": 20, "disagree": 1, "too_close_to_tell": 4}, "on_each_pair's_order": {"agree": 210, "disagree": 44, "too_close_to_tell": 46}}, "PBEsol against r²SCAN+rVV10": {"on_each_member's_sign": {"agree": 23, "disagree": 0, "too_close_to_tell": 2}, "on_each_pair's_order": {"agree": 237, "disagree": 15, "too_close_to_tell": 48}, "mean_difference": -0.0604, "mean_absolute_difference_as_percent_of_the_mean_size": 31.4, "mean_absolute_difference_in_changes_between_members_as_percent_of_their_mean_size": 44.4}, "rev-vdW-DF2 against r²SCAN+rVV10": {"on_each_member's_sign": {"agree": 20, "disagree": 0, "too_close_to_tell": 4}, "on_each_pair's_order": {"agree": 227, "disagree": 6, "too_close_to_tell": 43}, "mean_difference": 0.0404, "mean_absolute_difference_as_percent_of_the_mean_size": 20.2, "mean_absolute_difference_in_changes_between_members_as_percent_of_their_mean_size": 32.2}, "HSE06+D3(BJ) against r²SCAN+rVV10": {"on_each_member's_sign": {"agree": 20, "disagree": 0, "too_close_to_tell": 4}, "on_each_pair's_order": {"agree": 222, "disagree": 10, "too_close_to_tell": 44}, "mean_difference": -0.0271, "mean_absolute_difference_as_percent_of_the_mean_size": 19.0, "mean_absolute_difference_in_changes_between_members_as_percent_of_their_mean_size": 26.3}}}, {"quantity": "energy per atom over the bulk metal, in eV", "methods_and_checks": ["Slab DFT in our DFT code, on the lowest flat and heaped clusters that a search with learned potentials and DFT found. Each semilocal method relaxed those, and any hybrid's or VASP's values are single points. A positive binding is a gain. One that breaks or much stretches a bond of the slab counts as reacted, and is used only where no other was found, or where most clusters react. A cluster is heaped if an atom sits on top of others, or stands over 1.2 Å above one and clearly further from the slab, so an upright one counts. Any other is called flat, and can be tilted, puckered or even three-dimensional. Either may be a saddle. This method missed our own marks against measurements. In r²SCAN+rVV10, dimers' binding on metals had a median error of 47% (0.09 eV; always guessing the measured median gives 34%), too strong in 6 of 14, with the right sign in 10 of 11 changes over 0.1 eV. Lone atoms' binding, nearly all on metals, had a median error of 26% (0.53 eV; always guessing the measured median gives 15%), too strong in 21 of 26, with the right sign in 48 of 62 changes over 0.1 eV. Whether the flat cluster of six is the lower gave the observed wetting in 50 of 59 pairs, and wrongly said 'wets' in 9 and 'does not wet' in 0, while guessing that metals alone are wetted gets 50. No nitride, silica or passivated face was among these. The search can miss a form's lowest cluster, and the slab, its mesh or a sheet's cell can be too small. A search of twice the effort from another seed, on 25 random pairs whose surface mostly stays intact, ended over 0.1 eV lower for 8 of 129 structures and as much higher for 1 (by at most 1.2 eV, or 11% of that one's binding against free atoms). It found 6 forms that the first hadn't, and missed 3. With a denser mesh (and a metal one layer thicker) or a wider sheet, the binding per atom of 12 clusters of four against free atoms moved by at most 0.09 eV (2%). Heaped less flat moved by at most 0.11 eV (10% of its mean size), but for one case whose new search missed the lowest heap, by 2.0 eV."], "members": [{"member": "Ag", "r²SCAN+rVV10": 1.58, "PBEsol": 1.33, "rev-vdW-DF2": 1.37}, {"member": "Al", "note": "In rev-vdW-DF2 its lone adatom is another, from a wider search. In PBEsol a structure is from another search. The surface reacts, and a lower structure may well have been missed.", "r²SCAN+rVV10": 1.69, "PBEsol": 1.58, "rev-vdW-DF2": 1.43}, {"member": "Au", "note": "The surface reacts, and a lower structure may well have been missed.", "r²SCAN+rVV10": 1.04, "PBEsol": 0.84, "rev-vdW-DF2": 0.86}, {"member": "Co", "note": "The cluster that the energies use lies wholly beneath the slab's top layer, so they say nothing of how the metal binds to this surface or wets it. The surface reacts, and a lower structure may well have been missed.", "r²SCAN+rVV10": 1.37, "PBEsol": 1.0, "rev-vdW-DF2": 1.28}, {"member": "Cu", "note": "Its heaped form reaches 2.1 Å deeper than the flat one, into the surface or a hollow of it, and so isn't a mound on top. Its own record lists doubts.", "r²SCAN+rVV10": 1.59, "PBEsol": 1.39, "rev-vdW-DF2": 1.41}, {"member": "Fe", "note": "The cluster that the energies use lies wholly beneath the slab's top layer, so they say nothing of how the metal binds to this surface or wets it. The surface reacts, and a lower structure may well have been missed.", "r²SCAN+rVV10": 1.55, "PBEsol": 1.23, "rev-vdW-DF2": 1.58}, {"member": "Ir", "note": "The cluster that the energies use lies wholly beneath the slab's top layer, so they say nothing of how the metal binds to this surface or wets it. The surface reacts, and a lower structure may well have been missed.", "r²SCAN+rVV10": 1.56, "PBEsol": 1.24, "rev-vdW-DF2": 1.52}, {"member": "Mg", "note": "Its own record lists doubts.", "r²SCAN+rVV10": 1.36, "PBEsol": 1.06, "rev-vdW-DF2": 1.03}, {"member": "Mo", "note": "The cluster that the energies use lies wholly beneath the slab's top layer, so they say nothing of how the metal binds to this surface or wets it. The surface reacts, and a lower structure may well have been missed.", "r²SCAN+rVV10": 2.46, "PBEsol": 2.08, "rev-vdW-DF2": 2.42}, {"member": "Nb", "note": "The cluster that the energies use lies wholly beneath the slab's top layer, so they say nothing of how the metal binds to this surface or wets it. The surface reacts, and a lower structure may well have been missed.", "r²SCAN+rVV10": 2.06, "PBEsol": 1.78, "rev-vdW-DF2": 2.14}, {"member": "Ni", "note": "The cluster that the energies use lies wholly beneath the slab's top layer, so they say nothing of how the metal binds to this surface or wets it. The surface reacts, and a lower structure may well have been missed.", "r²SCAN+rVV10": 0.65, "PBEsol": 0.36, "rev-vdW-DF2": 0.64}, {"member": "Pd", "note": "The surface reacts, and a lower structure may well have been missed.", "r²SCAN+rVV10": 0.43, "PBEsol": 0.2, "rev-vdW-DF2": 0.44}, {"member": "Pt", "note": "The cluster that the energies use lies wholly beneath the slab's top layer, so they say nothing of how the metal binds to this surface or wets it. The surface reacts, and a lower structure may well have been missed.", "r²SCAN+rVV10": 0.64, "PBEsol": 0.37}, {"member": "Re", "note": "The surface reacts, and a lower structure may well have been missed.", "r²SCAN+rVV10": 2.6, "PBEsol": 2.34, "rev-vdW-DF2": 2.44}, {"member": "Rh", "note": "The cluster that the energies use lies wholly beneath the slab's top layer, so they say nothing of how the metal binds to this surface or wets it. In rev-vdW-DF2 its lone adatom is another, from a wider search. The surface reacts, and a lower structure may well have been missed.", "r²SCAN+rVV10": 0.69, "PBEsol": 0.45, "rev-vdW-DF2": 0.74}, {"member": "Ru", "note": "The cluster that the energies use lies wholly beneath the slab's top layer, so they say nothing of how the metal binds to this surface or wets it. The surface reacts, and a lower structure may well have been missed.", "r²SCAN+rVV10": 1.43, "PBEsol": 1.05, "rev-vdW-DF2": 1.53}, {"member": "Ta", "note": "The surface reacts, and a lower structure may well have been missed.", "r²SCAN+rVV10": 2.5, "PBEsol": 2.27, "rev-vdW-DF2": 2.36}, {"member": "Ti", "note": "The surface reacts, and a lower structure may well have been missed.", "r²SCAN+rVV10": 1.26, "PBEsol": 1.14, "rev-vdW-DF2": 1.31}, {"member": "W", "note": "The surface reacts, and a lower structure may well have been missed.", "r²SCAN+rVV10": 3.08, "PBEsol": 2.78, "rev-vdW-DF2": 2.86}, {"member": "Zn", "note": "Its own record lists doubts.", "r²SCAN+rVV10": 1.3, "PBEsol": 1.09, "rev-vdW-DF2": 0.91}], "agreement": {"margin": 0.04, "all methods": {"on_each_member's_sign": {"agree": 20, "disagree": 0}, "on_each_pair's_order": {"agree": 164, "disagree": 15, "too_close_to_tell": 11}}, "PBEsol against r²SCAN+rVV10": {"on_each_member's_sign": {"agree": 20, "disagree": 0}, "on_each_pair's_order": {"agree": 172, "disagree": 4, "too_close_to_tell": 14}, "mean_difference": -0.263, "mean_absolute_difference_as_percent_of_the_mean_size": 17.1, "mean_absolute_difference_in_changes_between_members_as_percent_of_their_mean_size": 10.7}, "rev-vdW-DF2 against r²SCAN+rVV10": {"on_each_member's_sign": {"agree": 19, "disagree": 0}, "on_each_pair's_order": {"agree": 151, "disagree": 6, "too_close_to_tell": 14}, "mean_difference": -0.102, "mean_absolute_difference_as_percent_of_the_mean_size": 8.5, "mean_absolute_difference_in_changes_between_members_as_percent_of_their_mean_size": 21.2}}}]}